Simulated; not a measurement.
{"formula": "BaSbO(BO3)", "space_group": "Pnma", "property": "Bader charges", "method": {"name": "r²SCAN, with Bader's analysis of the density", "program": "our DFT code", "known_error": "In our tests on over 100 crystals, our DFT code's and VASP's mean charges of an element differed by 0.01 e in the median, and by about 0.3 e at most, in perchlorates, where our DFT code's match a calculation with all the electrons."}, "notes": ["Sites are numbered by element in the order of the structure's list, and are given only where an element's atoms differ by 0.05 e or more.", "A Bader charge is not an oxidation state: in a salt it's usually smaller, and in an alloy it also counts how the atoms share the space.", "Our own script averages the atoms' charges, and gives any maximum of the density on a bond between two like atoms of a non-metal or metalloid to those atoms.", "The values leave out spin–orbit coupling.", "The remaining notes are on the crystal's structure and ground state.", "The gap in r²SCAN is typically 20 to 30% too narrow, by our tests."], "values": {"mean_charges_e": {"Ba": 1.66, "Sb": 1.85, "B": 2.4, "O": -1.48}, "charges_of_unlike_sites_e": {"O1": -1.57, "O2": -1.32, "O3": -1.51}, "mean_basin_volumes_Å3": {"Ba": 24.0, "Sb": 20.6, "B": 1.6, "O": 15.4}}, "structure": {"cell": {"a": 8.662, "b": 5.076, "c": 9.824}, "sites": [["Ba", "4c", 0.0063, 0.25, 0.1883], ["Sb", "4c", 0.1964, 0.25, 0.5523], ["B", "4c", 0.298, 0.25, 0.9511], ["O", "4c", 0.3036, 0.25, 0.0908], ["O", "4c", 0.4132, 0.25, 0.5802], ["O", "8d", 0.2061, 0.5101, 0.3856]], "relaxed_in": "r²SCAN", "starting_structure": "a guess, made by putting other elements into another crystal's structure, and relaxing or resizing it with learned potentials"}, "ground_state": {"method": "r²SCAN", "program": "our DFT code", "energy_above_hull_meV_per_atom": 0, "magnetic_order": "none"}, "run_times": {"this_property": ["Our DFT code, r²SCAN single point with Bader charges (28 atoms, 90 k-points): 18 s on 16 vCPUs (AMD EPYC)."]}}